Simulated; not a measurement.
{"film": "amorphous Ga–Zn oxide (Ga:Zn = 1:5)", "defect": "one added F", "method": "Plane-wave PAW DFT in our DFT code, at the one k-point (¼, ¼, ¼) and at the film's own fixed lattice. r²SCAN found the structures, with the middle of a smooth cutoff at 330 eV in the searches and then at 540 eV. HSE06, DD-PBE0 and HISS are single points at those structures, at 510 eV. DD-PBE0 has 1/ε∞ = 0.288 of exact exchange, by the film's calculated ε∞, and HISS is a double range-separated hybrid. An even number of electrons was relaxed without spin, and then tested for a lower magnetic state in r²SCAN, but not in the hybrids. \"HSE06, relaxed\" is no single point, but has each structure converged again in HSE06. At each charge DFT relaxed starting structures about the site. Where a first round of those gave a form of the wanted sort, with an even number of electrons, a learned potential proposed more. The lowest form of that sort was taken, which needn't be the lowest in the cell. Where hops were searched, it then settled, step by step, into any lower minimum that it reaches with its charge kept, either over less than 0.2 eV or, if that minimum is no hop away, by a way no higher than its lowest hop. The film wasn't annealed about it. Only the ion F⁻ was searched, between the film's atoms or in the place of an O that it pushes out. The first starts lay within about 3.5 Å of the chosen O, and were followed wherever they relaxed to. A hop moves the defect by over 1.5 Å, or changes which anions are bonded to each other. It keeps its charge all the way, and in r²SCAN has a barrier back of at least 0.15 eV. Ways on which the charge leaves for a band weren't aimed at, and don't count. A move of under 2.5 Å counts only if the ion both loses a metal and gains one. Changing places with an O was hardly searched. A hop may only cross the void that it's in, and leaving that can take several times as much, so the lowest doesn't show how mobile it is. A hop's barrier is r²SCAN's highest saddle over the start, with no zero-point energy or correction for images. Where it has several, those within 0.1 eV of that one were tested too, and some lower ones, as where its prefactor is large. Its rate adds the waiting time over any of them that lengthens the wait by a quarter or more in some method. An untested one may still be the slowest. A rate is along that one way, and counts no time in any minimum but the start. A hop's end may fall further. A single hop may be undone, so these aren't the activation energies of diffusion. Rates are from harmonic transition-state theory with quantum modes and no thermal expansion, times Skodje and Truhlar's tunnelling factor for a parabolic barrier. A prefactor is one saddle's rate divided by exp(−barrier/kT), so it includes the zero-point energy, which the barrier leaves out. Every method's rate has r²SCAN's prefactor, in which any other mode within 15 cm⁻¹ of zero counts as 15. A hop is a site's lowest of its sort in r²SCAN, even where the defect would sooner ionise. A site has no value where none of that sort was converged, and may have none where its search suggests a lower one, so those that have one needn't be typical. Nor has it one in a method in which the hop is shallow, with a filled level at its start or a counted saddle over the conduction edge or within 0.3 eV of it. Of a site's hops that end with the same sort of bonds among anions, only the lowest counts, and none does where a lower way was left unjoined. Two sites that lead to one form and hop count once. Each quantity is over the sites that have it in all the methods shown, if there are at least four, and a method that lacks over a fifth of its sites isn't shown. Any groups are by the metals about the defect's anion at the start.", "film's_making": "The film is modelled by 7 cubic, periodic and stoichiometric cells of 150 atoms, with no surface and no hydrogen of their own. A learned potential cooled each from a melt, at 30 K/ps from 1,900 to 700 K, at no pressure. Most compositions were cooled more slowly, but those like this one then tend to crystallise. 1 more of this film's cells was dropped for beginning to crystallise. r²SCAN relaxed the cells to zero pressure, though a cube keeps a shear stress of about 1 GPa, and aged them: it put a vacancy (neutral, and +2) or a proton at each O, or a hydride beside each metal atom, relaxed, undid that and relaxed again, and kept any form that was over 0.04 eV lower with no O–O or metal–metal bond. A wider search can still find lower ones. A sputtered or ALD film isn't made so, and its structure may differ.", "known_errors": {"hops": "At 14 sites of seven such defects in two compositions, r²SCAN's search was repeated with about twice the starts and paths. Two, of F and Cl in an O's place, found lower starts and hadn't ended. Of the others' 14 lowest barriers, eight stayed within 0.05 eV, and six fell, by 3 to 23%, so a lower hop is often missed. Converged again in cells four times as large, in r²SCAN at the lower cutoff, 13 barriers moved by 0.06 eV (root mean square; 4% of their mean), and one of them by about 20%. Another, which moves 26 atoms, didn't converge there. At the same structures, 94 r²SCAN barriers, none of them O₂'s, differed in VASP by 0.05 eV (root mean square; 4% of their mean), and the oxide ion's by 9%. Against the RPA at the same structures, 131 barriers of F, Cl, N₂ and the oxide ion differed by 8% in r²SCAN, 4% in HSE06, 5% in DD-PBE0 and 14% in HISS (root mean squares, over their mean of 1.3 eV). These defects' prefactors weren't tested, and nor was the harmonic approximation."}, "lab_check": {"hops": "We know of no measured barrier or rate that is surely this defect's, so these values are unchecked."}, "density_g/cm³": 5.27, "sites": "14 in 7 cells, each an O that was chosen at random, apart from its cell's others", "sites_at_which_a_hop_was_found,_by_charge": {"−1": 14}, "the barrier of the lowest hop found at charge −1 (F moves to another place), in eV": {"sites": 13, "mean": {"r²SCAN": 0.77, "HSE06": 0.8, "DD-PBE0": 0.81, "HISS": 0.84, "HSE06, relaxed": 0.8}, "standard_deviation": {"r²SCAN": 0.29, "HSE06": 0.3, "DD-PBE0": 0.31, "HISS": 0.35, "HSE06, relaxed": 0.3}, "least": {"r²SCAN": 0.35, "HSE06": 0.36, "DD-PBE0": 0.35, "HISS": 0.35, "HSE06, relaxed": 0.36}, "most": {"r²SCAN": 1.3, "HSE06": 1.34, "DD-PBE0": 1.37, "HISS": 1.52, "HSE06, relaxed": 1.35}, "HSE06's_mean_by_the_metals": {"Zn2": "0.84 at 5 sites", "Zn3": "0.67 at 4 sites"}}, "log10 of the rate per second of the lowest hop found at charge −1 (F moves to another place), at 100 °C": {"sites": 13, "mean": {"r²SCAN": 2.2, "HSE06": 1.7, "DD-PBE0": 1.6, "HISS": 1.1, "HSE06, relaxed": 1.7}, "standard_deviation": {"r²SCAN": 3.7, "HSE06": 3.9, "DD-PBE0": 4.0, "HISS": 4.6, "HSE06, relaxed": 3.8}}, "log10 of the rate per second of the lowest hop found at charge −1 (F moves to another place), at 250 °C": {"sites": 13, "mean": {"r²SCAN": 5.2, "HSE06": 4.8, "DD-PBE0": 4.7, "HISS": 4.4, "HSE06, relaxed": 4.8}, "standard_deviation": {"r²SCAN": 2.6, "HSE06": 2.7, "DD-PBE0": 2.8, "HISS": 3.2, "HSE06, relaxed": 2.7}}, "log10 of the rate per second of the lowest hop found at charge −1 (F moves to another place), at 400 °C": {"sites": 13, "mean": {"r²SCAN": 6.8, "HSE06": 6.6, "DD-PBE0": 6.5, "HISS": 6.2, "HSE06, relaxed": 6.5}, "standard_deviation": {"r²SCAN": 2.0, "HSE06": 2.1, "DD-PBE0": 2.1, "HISS": 2.5, "HSE06, relaxed": 2.1}}}